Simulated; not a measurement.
{"series": "Single impacts of Br at 25 eV on Si(100), along the normal, aimed at point 1 of an evenly scattered sequence", "what_changes": "the surface's ending or coverage, and with it the atoms at the aim", "about": "These values are gathered from the members' own records, and the series may have further members that aren't given here. A pair of members is compared in the methods that have both. The methods disagree on it if two put it in opposite orders, each by more than any stated margin, and it's otherwise too close to tell if one is within that margin. Signs are counted likewise. A percentage is null where the mean size is within the margin. Agreement between methods doesn't show that they're right.", "quantities": [{"quantity": "the share of its energy that the projectile takes away, in %", "methods_and_checks": ["Each value is from one trajectory of a neutral atom into a slab at rest, by Born–Oppenheimer dynamics in VASP in the functional that is named. It hasn't been checked against measurements. The periodic cells are small, which can change what leaves and the damage. Such cells were tested against much larger ones with Ar, on a learned potential. Where either cell lost an atom off its top, both lost as many in about 70%. The counts of broken bonds differed by 28% of their mean. Bonds are judged by distance."], "members": [{"member": "Si(100)-(2×1), with one Br on each dimer atom", "note": "In r²SCAN: The Br is reflected, and keeps 0.22 eV (0.9% of its energy). Nothing else leaves within 674 fs. No bond is left broken or new. Its own record lists a doubt.", "r²SCAN": 0.9}, {"member": "Si(100)-(2×1), with one Cl on each dimer atom", "note": "In r²SCAN: The Br stays, and once relaxed lies 1.5 Å beneath the host's top, bonded to 2 Si (2.44 to 2.46 Å). Nothing leaves within 590 fs. Once relaxed, atoms of the slab that have moved by over 1 Å: 2 Si (the deepest began 6.6 Å beneath the host's top). The furthest move is 5.39 Å. Bonds between its remaining atoms that are broken: 4 Si–Si. New ones: 7 Si–Si (2.29 to 2.77 Å). Its own record lists a doubt.", "r²SCAN": 0.0}, {"member": "bare Si(100), with buckled dimers (p(2×2))", "note": "In r²SCAN: The Br stays, and once relaxed lies 1.8 Å above the host's top, bonded to 1 Si (2.25 Å). Nothing leaves within 700 fs. Its own record lists a doubt.", "r²SCAN": 0.0, "PBEsol": 0.0, "RPBE": 0.0}]}, {"quantity": "the projectile's greatest depth beneath the top layer of Si atoms, in Å", "methods_and_checks": ["Each value is from one trajectory of a neutral atom into a slab at rest, by Born–Oppenheimer dynamics in VASP in the functional that is named. It hasn't been checked against measurements. That layer's height is the one above which the slab at rest has about one such atom per 30 Å²."], "members": [{"member": "Si(100)-(2×1), with one Br on each dimer atom", "note": "Its highest Si, which is bonded to 3 Si and 1 Br, lies 0.0 Å above that layer, and its highest atom of any kind 2.1 Å. Its own record lists a doubt.", "r²SCAN": -0.45}, {"member": "Si(100)-(2×1), with one Cl on each dimer atom", "note": "Its highest Si, which is bonded to 3 Si and 1 Cl, lies 0.0 Å above that layer, and its highest atom of any kind 1.9 Å. Its own record lists a doubt.", "r²SCAN": 4.34}, {"member": "bare Si(100), with buckled dimers (p(2×2))", "note": "Its highest Si, which is bonded to 3 Si, lies 0.0 Å above that layer, and its highest atom of any kind 0.0 Å. Its own record lists a doubt.", "r²SCAN": 3.39, "PBEsol": 3.57, "RPBE": 3.33}]}, {"quantity": "the greatest kinetic energy of any of the slab's atoms, in eV", "methods_and_checks": ["Each value is from one trajectory of a neutral atom into a slab at rest, by Born–Oppenheimer dynamics in VASP in the functional that is named. It hasn't been checked against measurements."], "members": [{"member": "Si(100)-(2×1), with one Br on each dimer atom", "note": "Its own record lists a doubt.", "r²SCAN": 13.55}, {"member": "Si(100)-(2×1), with one Cl on each dimer atom", "note": "Its own record lists a doubt.", "r²SCAN": 10.11}, {"member": "bare Si(100), with buckled dimers (p(2×2))", "note": "Its own record lists a doubt.", "r²SCAN": 5.59, "PBEsol": 6.1, "RPBE": 5.6}]}, {"quantity": "the potential energy at the step with the greatest force on the projectile, in eV", "methods_and_checks": ["Single points in VASP on structures from one r²SCAN trajectory for each member, counted from the slab at rest and the projectile far away. All the methods share those structures, and what an impact leaves is partly chance, so their agreement doesn't make a jump between members a trend. No such energy has been checked against a measurement."], "members": [{"member": "Si(100)-(2×1), with one Br on each dimer atom", "note": "Its own record lists a doubt.", "r²SCAN": 9.01, "r²SCAN+rVV10": 8.85, "PBEsol": 8.16, "RPBE": 9.38}, {"member": "Si(100)-(2×1), with one Cl on each dimer atom", "note": "Its own record lists a doubt.", "r²SCAN": 7.35, "r²SCAN+rVV10": 7.11, "PBEsol": 6.39, "RPBE": 8.16}, {"member": "bare Si(100), with buckled dimers (p(2×2))", "note": "Its own record lists a doubt.", "r²SCAN": 1.65, "r²SCAN+rVV10": 1.48, "PBEsol": 1.06, "RPBE": 2.17}], "agreement": {"margin": 0.2, "all methods": {"on_each_member's_sign": {"agree": 3, "disagree": 0}, "on_each_pair's_order": {"agree": 3, "disagree": 0}}, "r²SCAN+rVV10 against r²SCAN": {"on_each_member's_sign": {"agree": 3, "disagree": 0}, "on_each_pair's_order": {"agree": 3, "disagree": 0}, "mean_difference": -0.19, "mean_absolute_difference_as_percent_of_the_mean_size": 3.2, "mean_absolute_difference_in_changes_between_members_as_percent_of_their_mean_size": 1.1}, "PBEsol against r²SCAN": {"on_each_member's_sign": {"agree": 3, "disagree": 0}, "on_each_pair's_order": {"agree": 3, "disagree": 0}, "mean_difference": -0.8, "mean_absolute_difference_as_percent_of_the_mean_size": 13.3, "mean_absolute_difference_in_changes_between_members_as_percent_of_their_mean_size": 5.0}, "RPBE against r²SCAN": {"on_each_member's_sign": {"agree": 3, "disagree": 0}, "on_each_pair's_order": {"agree": 3, "disagree": 0}, "mean_difference": 0.567, "mean_absolute_difference_as_percent_of_the_mean_size": 9.4, "mean_absolute_difference_in_changes_between_members_as_percent_of_their_mean_size": 6.0}}}]}